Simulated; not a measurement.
{"formula": "BiZr2Se6", "space_group": "C2/m", "property": "plasma frequency and Fermi velocity", "method": {"name": "r²SCAN+rVV10", "program": "The DFT code and BoltzTraP2 26.3.1", "known_error": "In our tests on 28 metals, its plasma frequencies missed the measured ones by 13% in the median and were mostly too high, most of all in the magnets Fe and FeSn, at 1.7 and 2.6 times the measured."}, "notes": ["BoltzTraP2 interpolated the bands from 2018 irreducible k-points. The sums over the Fermi surface are at 300 K, without spin–orbit coupling. The plasma frequency is Drude's, unscreened. All electrons are taken to have one mean free path λ, which isn't calculated. Correlations that make electrons heavier are left out."], "values": {"plasma_frequency_eV": 1.62, "rms_fermi_velocity_1e5_m_per_s": 3.03, "resistivity_times_mean_free_path_1e-16_ohm_m2": 63.5, "lowest_plasma_frequency_eV": 0.79, "highest_plasma_frequency_eV": 2.17, "resistivity_times_mean_free_path_along_best_axis_1e-16_ohm_m2": 34.7, "resistivity_times_mean_free_path_along_worst_axis_1e-16_ohm_m2": 201}, "structure": {"cell": {"a": 17.435, "b": 3.827, "c": 7.381, "beta": 100.72}, "sites": [["Zr", "4i", 0.3307, 0, 0.6613], ["Bi", "2a", 0, 0, 0], ["Se", "4i", 0.1691, 0, 0.0853], ["Se", "4i", 0.173, 0, 0.599], ["Se", "4i", 0.4892, 0, 0.7056]], "relaxed_in": "r²SCAN+rVV10", "starting_structure": "a guess, made by putting other elements into a known structure and scaling its cell"}, "ground_state": {"method": "r²SCAN+rVV10", "program": "dft", "energy_above_hull_meV_per_atom": 100, "magnetic_order": "none"}, "notes_on_the_results": {"notes": ["The plasma frequency is 2.17 eV along b, 1.58 at 4° from c and 0.79 at 4° from the normal to the bc plane, with a root mean square of 1.62. On their own k-mesh, these sums have 0.29 states per eV and atom at the Fermi level.", "The resistivity times λ is 34.7 × 10⁻¹⁶ Ω m² along b, 74.4 at 4° from c and 201 at 4° from the normal to the bc plane, with a harmonic mean of 63.5."]}, "run_times": {"this_property": ["r²SCAN+rVV10 single point with band energies, 8 runs (9 atoms, 200 k-points): from 15 s (bands at 104 k-points) to 35 s (bands at 1,009 k-points) on 16 vCPUs, summing to 2.9 min.", "BoltzTraP2, band interpolation and Boltzmann transport, 4 runs (9 atoms, 5 bands): from 3 s (104 irreducible k-points) to 21 s (2,018 irreducible k-points) on 4 vCPUs (AMD EPYC), summing to 31 s.", "Together these used 48 vCPU-minutes."]}}